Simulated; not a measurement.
{"model": "It's a periodic stack at 0 K, which starts as one domain with abrupt, coherent interfaces, though the search may move their outermost anions. One slab of the electrode joins the film's top to the next image's bottom, which shorts the capacitor. The cell's area is 79.2 Å², each plane has 6 of the film's cations, and the electrodes are strained onto it. The alloy is one ordered arrangement, with the same composition in every layer, so its gap can differ from a random alloy's. Unless a change is named, the film starts stoichiometric, with each face ending in half of a plane of O, one for each outermost cation. Polarisation is counted from the cubic fluorite's, with every O kept between its two planes of cations.", "method": "Plane-wave PAW DFT in VASP 6.6.1 at 520 eV, with 2 irreducible k-points, Gaussian smearing of 0.15 eV and no spin. For each face the learned potential PET-MAD proposed structures, from a basin-hopping search of the registry and the outermost atoms' places, at one orientation of the electrode. Where it found several low ones, they were ranked by three DFT steps each, in a film of 6 cation planes whose middle was held as in the bulk. The whole stack's atoms and its third cell vector were then relaxed in r²SCAN+rVV10, with PET-MAD proposing the steps. Every other method is a single point on that structure. In that relaxed stack PET-MAD tried 24 places for the atom. Its lowest was relaxed in r²SCAN+rVV10, as a neutral cell. The defect repeats every 79 Å² (1.3×10¹⁴ cm⁻²), with its nearest image 5.2 Å away. A defect can trade electrons with the electrodes, and a charged one is then a sheet of charge, which can cost more than a dilute one would. The O comes from O₂ at 0 K, with no zero-point energy or correction of the molecule's binding. Where atoms took each other's sites, the defect is given where it ended. The bands' shifts are those of the electrostatic potential at the cations. A barrier is the distance from the Fermi level to the film's band edge, extrapolated to its outermost cations along the straight line of the electrostatic potential at its middle's atoms, whose slope is the field. In a polar (001) fluorite that line is fitted with a tail from each face, which falls to 31% a plane, so its field is the one that the middle would have without the faces' distortions. r²SCAN+rVV10's edges are those of a crystal that repeats the film's middle, on a Γ-centred mesh and without spin–orbit coupling. A layer's offset is null where it lacks a fifth or more of the bulk's anions.", "known_errors": "These energies have no measured values to be checked against. Faces of nearly the same energy can have very different barriers, and the search can miss a lower one. Between HfO₂, Hf₀.₅Zr₀.₅O₂ and ZrO₂ on one electrode, beyond the usual shift between those films, 30% of the barriers differed by over 0.25 eV (14% of their mean), and the worst by 2.5 eV, which can reverse the change on switching. So such a difference may come from the face that was found, and not from the film or electrode.", "numerical_checks": "The relaxation took 6 DFT points, and left a largest force of 0.031 eV/Å. A single point with spin ended with moments of up to 0.28 µB, on Ti, and an energy 0.105 eV a cell lower.", "doubts": ["Some of these results are doubtful; see the notes after them."], "the_film's_bulk": {"lattice": "stress-free", "atoms_in_its_cell": 12, "that_cell's_r²SCAN+rVV10_edges_A": [5.245, 5.035, 5.057], "angles_deg": [90.0, 90.0, 90.0], "gaps_eV": {"r²SCAN+rVV10": 4.59, "PBEsol": 4.03, "LDA": 3.97, "RPBE": 4.14, "TASK": 5.33, "HSE06": 5.75}, "the_polar_phase's_r²SCAN+rVV10_polarisation_across_the_film_uC_per_cm2": 54.7, "its_PBEsol_optical_permittivity": 5.22}, "the_electrodes": {"crystal": "rock-salt TiN", "face": "Ti-ended TiN(111)", "r²SCAN+rVV10_bulk_a_b_c_A": [4.222, 4.222, 4.222], "principal_strains_to_fit_the_film_percent": [1.4, 1.2], "atomic_planes": 7, "atoms_in_its_first_plane": {"Ti": 10}}, "without_the_defect": {"outcome": "It stays polar, with 90% of the bulk's polarisation across its middle, though at a face it became distorted.", "r²SCAN+rVV10_barriers_at_the_bottom_and_top_eV": {"for_electrons": [0.93, 0.39], "for_holes": [3.65, 4.19]}, "r²SCAN+rVV10_upward_field_MV_per_cm": -3.1}, "r²SCAN+rVV10_surroundings": {"the_moved_or_added_atom": {"height_above_the_bottom_cation_plane_A": 14.81, "its_nearest_atoms_A": "Hf 2.08; Zr 2.11; Zr 2.20; O 2.35; O 2.44; O 2.49; O 2.50; O 2.54", "Bader_charge_e": -1.29}, "electrons_that_the_electrode's_own_atoms_gain_at_the_bottom_and_top_by_Bader": [-0.03, 0.02], "cation_planes_from_the_bottom": {"height_A": [0.0, 2.49, 5.02, 7.55, 10.08, 12.61, 15.12, 17.48], "cations'_offset_above_their_layer's_anions_A": [null, 0.26, 0.27, 0.27, 0.28, 0.28, 0.17, null], "that_offset_in_the_bulk_A": [0.29, 0.29, 0.29, 0.29, 0.29, 0.29, 0.29, 0.29], "states_at_the_Fermi_level_per_eV_and_cation": [0.23, 0.013, 0.0018, 0.00029, 0.0011, 0.013, 0.058, 0.33], "cations'_mean_Bader_charge_e": [2.19, 2.67, 2.67, 2.67, 2.67, 2.66, 2.64, 1.98], "that_offset_without_the_defect_A": [null, 0.25, 0.26, 0.26, 0.26, 0.26, 0.18, null], "the_defect's_shift_of_the_bands_against_the_Fermi_level_eV": [0.0, 0.02, 0.04, 0.05, 0.04, -0.02, -0.12, -0.03]}}, "r²SCAN+rVV10_structure": {"formula": "O97Hf24Zr24Ti40N30", "cell_A": [[5.245, 0.0, 0.0], [0.005, 15.105, 0.0], [0.807, -7.481, 29.964]], "only_these_atoms_are_printed": "those within 4.5 Å of the defect", "atoms_x_y_z_A": "O 3.35 0.78 10.72; O 1.44 13.95 11.36; O 4.07 13.56 11.38; Hf 0.23 2.52 12.51; Hf 0.22 12.54 12.58; Zr 2.83 14.96 12.67; O 2.05 1.71 13.00; O 4.76 0.73 13.15; O 1.98 11.54 13.39; O 4.00 3.41 13.82; O 1.20 13.88 13.85; O 3.97 13.35 13.88; O 1.34 3.86 13.91; O 2.95 0.34 14.81; Hf 4.94 14.87 15.04; Zr 2.51 2.39 15.06; Zr 2.45 12.66 15.14; O 0.77 1.25 15.98; O 3.83 11.25 16.07; O 3.83 3.77 16.18; O 1.04 13.73 16.32; O 1.23 3.63 16.45; O 3.74 13.78 16.56; O 3.46 1.48 16.81; Zr 2.19 0.07 17.32; Hf 5.01 2.65 17.52; O 3.27 15.06 19.02"}, "notes_on_the_results": {"doubts": ["The moved or added atom left the layer that it was put in, so the energy is that of the place where it ended."]}, "run_times": ["r²SCAN+rVV10 relaxation of the film's bulk crystal in VASP (12 atoms): 974 s on 32 vCPUs (AMD EPYC).", "r²SCAN+rVV10, PBEsol, LDA, RPBE, TASK band edges of the film's bulk crystal in VASP (12 atoms): 110 s on 32 vCPUs (AMD EPYC).", "HSE06 band edges of the film's bulk crystal in VASP (12 atoms): 2,856 s on 32 vCPUs (AMD EPYC).", "r²SCAN+rVV10 Berry phases and PBEsol optical permittivity of the film's bulk crystal in VASP (12 atoms): 1,084 s on 32 vCPUs (AMD EPYC).", "r²SCAN+rVV10 relaxation of an electrode's bulk crystal in VASP (8 atoms): 752 s on 16 vCPUs (AMD EPYC).", "r²SCAN+rVV10 relaxation and single points of a molecule in VASP (2 atoms): 313 s on 16 vCPUs (AMD EPYC).", "search for an interface's structure with the learned potential PET-MAD, 2 runs (142 atoms): 795 to 835 s each on 32 vCPUs (AMD EPYC).", "first relaxation of a capacitor with the learned potential PET-MAD, 8 runs (178 to 214 atoms): 18 to 47 s each on 8 vCPUs (AMD EPYC, Intel Xeon).", "r²SCAN+rVV10 relaxation of a capacitor in VASP, with steps from PET-MAD, 11 runs (178 to 215 atoms): 3,230 to 9,263 s each on 32 vCPUs (AMD EPYC, Intel Xeon).", "search for a defect's site with the learned potential PET-MAD (214 atoms): 168 s on 32 vCPUs (Intel Xeon).", "r²SCAN+rVV10 single point of a capacitor in VASP, with Bader charges by critic2, 2 runs (214 to 215 atoms): 2,485 to 2,504 s each on 32 vCPUs (AMD EPYC).", "PBEsol, LDA, RPBE single points of a capacitor in VASP, 2 runs (214 to 215 atoms): 2,857 to 8,946 s each on 32 vCPUs (AMD EPYC, Intel Xeon).", "PBEsol single point of a capacitor in VASP, 2 runs (214 to 215 atoms): 2,423 to 3,536 s each on 32 vCPUs (AMD EPYC).", "r²SCAN+rVV10 single point of a capacitor with spin in VASP, 2 runs (214 to 215 atoms): 5,424 to 5,934 s each on 32 vCPUs (AMD EPYC, Intel Xeon).", "TASK single point of a capacitor in VASP (214 atoms): 1,863 s on 32 vCPUs (AMD EPYC).", "r²SCAN+rVV10 band edges and Berry phase of a crystal that repeats the film's middle in VASP (12 atoms): 80 s on 32 vCPUs (AMD EPYC)."]}